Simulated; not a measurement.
{"what": "One Ar atom of 35 eV hits Mo(110), with half a layer of O in threefold hollows (2×1), along the normal, as an ion from a plasma would", "aimed_at": "a point 0.1 Å from the highest atom, which is O", "series": "Other records change one of the energy, the projectile, the angle, the aim and the surface.", "method": "Born–Oppenheimer dynamics on r²SCAN forces from plane-wave PAW DFT in VASP, at a cutoff of 400 eV, with the PAW files Mo_sv_GW, O_GW_new and Ar_GW, the Γ point, Gaussian smearing of 0.2 eV and no dipole correction. Our script moved the atoms by velocity Verlet, with a varying time step. The slab was relaxed in r²SCAN, to forces of 0.03 eV/Å, and starts at rest, with no thermal or zero-point motion. The Ar arrives as a neutral atom with 35 eV far from the surface, and stands for an ion that has been neutralised on its way in. The atoms at the slab's back are on weak springs, with friction and a mass of at least 16 daltons, so that they take up the shock as a deep solid would. Atoms over 5.4 Å to the side of the first contact have a weaker friction, which takes up what would have spread sideways, unless the projectile has touched them or they're off their sites. Spin-polarised states are tried as atoms come loose, but only for H and for those with two or more unpaired electrons when free, and not always for fast ones, which can be taken out from 1 Å beyond a bond's length. If a trial's state is lower, and the atom or group that gains the moment is loose, that gets the difference back as motion, having been pulled back by too high a state. Otherwise the difference is lost. Whatever comes clear of the slab is taken out of the cell, and its energy is corrected for the rest of its way by calculating it and the slab apart. The run ends 60 fs after the last atom had 1 eV or was on its way out, or at a limit of time or steps. It goes on for up to 510 fs after the hardest collision while a halogen, or a projectile heavier than He, is driven in and most of the energy is potential, since it may then rebound. If a bond has changed, an atom other than H is over 2 Å from its place, or the slab has gained or lost an atom, it's then relaxed with its back held, which is a sudden quench.", "surface": "The slab was cut from the bulk crystal, with 4 atomic layers. The lowest 2 are held at the bulk's places. The pattern of O is borrowed from W(110). For this impact it was repeated sideways, to 1.62 times the area and thickened by 2.2 Å of its crystal. The cell is Mo₁₃₀O₁₃, over 182 Å², and 10.0 Å thick. Here only 26 atoms count as its back, and the rest are free.", "known_errors": "This is one trajectory, and no yield or mean. The first collision changes smoothly with the aim and the energy, but what leaves and what damage stays can change wholly with a shift of a few tenths of an Å, as a real surface's vibrations would bring. The surface is undamaged, where one under a plasma is soon disordered. The electrons stay in their ground state, so an ion's neutralisation energy and any heating of the electrons are left out. Along the part of its path that lies no more than 1 Å outside the slab, Lindhard and Scharff's formula puts the projectile's loss to them at 0.5 eV (1% of its energy), which is only a rough guide for so slow an atom. The usual cells' sizes and frictions were tested with the learned potential NEP89 and a ZBL repulsion, on 780 impacts of Ar at 25 to 75 eV on 13 surfaces, against cells of about 800 to 1,500 atoms, which for the amorphous ones were wider but no deeper. The projectile's fate was the same in 97%, and the energy that it kept differed by a mean 0.4% of the impact's. Where either cell lost an atom off its top, both lost as many in about 70%. The counts of broken bonds differed by 28% of their mean. This sort of impact hasn't been checked against measurements.", "depths": "Depths count down from the host's top, which is the highest atom of its own elements in the slab at rest, outside any loose molecule, and are negative above that. Bonds are judged by distance.", "first_atoms_near_the_line_of_flight_in_r²SCAN": [{"atom": "O", "depth_Å": -1.12, "off_the_line_by_Å": 0.1, "bonded_to": "3 Mo", "its_shortest_bond_Å": 2.03, "Bader_charge_e": -1.08}, {"atom": "Mo", "depth_Å": 0.0, "off_the_line_by_Å": 1.65, "bonded_to": "10 Mo and 2 O", "its_shortest_bond_Å": 2.04, "Bader_charge_e": 0.61}, {"atom": "Mo", "depth_Å": 0.0, "off_the_line_by_Å": 1.66, "bonded_to": "10 Mo and 2 O", "its_shortest_bond_Å": 2.04, "Bader_charge_e": 0.61}, {"atom": "Mo", "depth_Å": 0.08, "off_the_line_by_Å": 1.74, "bonded_to": "10 Mo and 1 O", "its_shortest_bond_Å": 2.03, "Bader_charge_e": 0.36}], "the_trajectory_in_r²SCAN": {"fs": 351, "steps": 176, "the_projectile's_greatest_depth_Å": -1.35, "its_closest_approaches_Å": {"Mo": 2.29, "O": 1.37}, "what_came_clear": [{"what": "Ar", "through": "the top", "clear_after_fs": 133, "kinetic_energy_far_away_eV": 2.53, "degrees_from_the_normal": 4, "turned_by_degrees": 176, "cost_of_the_rest_of_its_way_when_taken_out_eV": 0.03}], "greatest_kinetic_energy_of_one_of_the_slab's_atoms_eV": {"Mo": {"in_the_trajectory": 11.24, "from_a_head-on_collision_of_two_free_atoms": 29.06}, "O": {"in_the_trajectory": 21.45, "from_a_head-on_collision_of_two_free_atoms": 28.59}}, "where_the_energy_is_at_the_end_eV": {"the_motion_of_all_that_left": 2.53, "the_motion_of_all_that_stayed": 7.85, "potential_energy": 15.02, "taken_up_by_friction": 9.73, "lost_by_the_total's_error": -0.13}, "some_steps": {"columns": ["fs", "the projectile's depth, Å", "its kinetic energy, eV", "its nearest atom, Å", "the slab's kinetic energy, eV", "the potential energy, eV"], "rows": [[1.0, -4.44, 35.02, "O 3.32", 0.0, -0.01], [6.0, -3.79, 34.86, "O 2.67", 0.0, 0.12], [11.0, -3.14, 33.23, "O 2.04", 0.05, 1.7], [16.1, -2.53, 25.21, "O 1.54", 1.28, 8.5], [23.1, -1.9, 9.0, "O 1.42", 9.44, 16.58], [52.8, -1.42, 0.71, "O 1.99", 21.08, 13.25], [73.2, -2.02, 2.38, "O 2.86", 14.4, 18.3], [91.4, -2.65, 2.56, "O 3.11", 13.33, 19.08], [109.5, -3.29, 2.58, "O 3.43", 8.3, 23.82], [127.5, -3.92, 2.57, "O 3.84", 8.29, 23.26], [169.4, null, null, null, 11.48, 18.2], [336.1, null, null, null, 7.56, 15.73]]}}, "the_hardest_collision": {"about": "The step with the greatest force on the projectile, before anything had left. Its potential energy counts from the slab at rest and the projectile far away, and is a single point in each method on r²SCAN's structures. ", "fs": 23.1, "depth_Å": -1.9, "nearest_atom": "O", "distance_Å": 1.42, "r²SCAN_force_eV_per_Å": 29.5, "the_projectile's_kinetic_energy_eV": 9.0, "potential_energy_eV": {"r²SCAN": 16.58, "r²SCAN+rVV10": 16.35, "PBEsol": 15.51, "RPBE": 17.13}, "the_methods'_spread": "1.62 eV, which is 5% of the impact's energy"}, "afterwards": {"about": "The slab was relaxed in r²SCAN to forces of 0.05 eV/Å, which can leave a few tenths of an eV of strain. The lasting energy is that of this slab, and of each atom or group that was taken out, relaxed and at rest, over the untouched slab's and the free projectile's. The other methods' are single points on r²SCAN's structures. One k-point couples the damage to its periodic images, so each method's value includes +0.09 eV, by which a shifted 2×2 mesh changes r²SCAN's on the same structures.", "lasting_energy_eV (negative is downhill)": {"r²SCAN": 3.15, "r²SCAN+rVV10": 3.16, "PBEsol": 3.2, "RPBE": 3.19}, "methods_on_its_sign": "they agree", "starting_places_with_no_like_atom_within_1_Å": "2 O", "the_furthest_moves_of_over_1_Å": ["O from -0.10 -0.04 1.12 to 1.82 -1.56 -0.88", "O from 0.81 -2.60 1.12 to 0.02 -1.93 1.07"]}, "starting_structure": {"about": "36 atoms at and beneath the first contact, relaxed in r²SCAN. All places are in Cartesian Å, with x and y from the aim, and z from the host's top. The line of flight crosses x = y = 0 at z = 1.11.", "cell": [[-9.076, 10.268, 0.0], [-6.353, -12.835, 0.0], [0.0, 0.0, 24.0]], "atoms": ["O -0.10 -0.04 1.12", "O 0.81 -2.60 1.12", "O -1.00 2.53 1.12", "O 4.44 2.53 1.12", "O -4.64 -2.60 1.12", "O 5.35 -0.03 1.12", "Mo 0.44 1.59 0.00", "Mo 1.35 -0.98 0.00", "Mo -0.47 4.16 0.00", "Mo 2.25 -3.55 0.00", "Mo -4.10 -0.98 0.00", "Mo -3.19 -3.55 0.00", "Mo -5.01 1.59 0.00", "Mo -1.51 -0.87 -0.08", "Mo -2.42 1.69 -0.08", "Mo 3.03 1.69 -0.08", "Mo -0.60 -3.44 -0.08", "Mo 3.94 -0.87 -0.08", "Mo 2.12 4.26 -0.08", "Mo -3.32 4.26 -0.08", "Mo -0.50 0.35 -2.22", "Mo 0.40 -2.22 -2.22", "Mo -1.41 2.91 -2.22", "Mo 4.94 0.35 -2.22", "Mo 1.31 -4.79 -2.22", "Mo 4.03 2.91 -2.22", "Mo 2.20 0.36 -2.27", "Mo 1.30 2.92 -2.27", "Mo -2.33 -2.21 -2.27", "Mo -3.24 0.36 -2.27", "Mo 3.11 -2.21 -2.27", "Mo -1.43 -4.78 -2.27", "Mo -1.40 -0.95 -4.49", "Mo -2.31 1.61 -4.49", "Mo 1.31 -0.93 -4.49", "Mo 0.41 1.63 -4.49"]}, "run_times": ["r²SCAN relaxation in VASP (143 atoms): 10,318 s on 32 vCPUs (AMD EPYC).", "single points of a free atom or molecule in VASP, in several spin states (r²SCAN) (1 atoms): 32 s on 16 vCPUs (AMD EPYC).", "a leg of a r²SCAN trajectory in VASP, 5 runs (144 atoms): 8,596 to 12,480 s each on 32 vCPUs (AMD EPYC, Intel Xeon).", "r²SCAN relaxation in VASP, after an impact (143 atoms): 3,738 s on 32 vCPUs (AMD EPYC).", "single points in VASP (r²SCAN, r²SCAN+rVV10, PBEsol, RPBE), 3 runs (143 to 144 atoms): 1,455 to 2,046 s each on 32 vCPUs (AMD EPYC, Intel Xeon).", "single points of a free atom or molecule in VASP, in several spin states (r²SCAN, r²SCAN+rVV10, PBEsol, RPBE) (1 atoms): 54 s on 16 vCPUs (AMD EPYC).", "single point in VASP (r²SCAN), 2 runs (143 atoms): 4,682 to 7,708 s each on 32 vCPUs (AMD EPYC).", "r²SCAN single point in VASP, with Bader's charges by critic2 (143 atoms): 1,373 s on 32 vCPUs (Intel Xeon)."]}